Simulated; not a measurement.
{"series": "Zn clusters on Mo(110)", "what_changes": "the number of atoms", "about": "These values are gathered from the members' own records, and the series may have further members that aren't given here. A pair of members is compared in the methods that have both. The methods disagree on it if two put it in opposite orders, each by more than any stated margin, and it's otherwise too close to tell if one is within that margin. Signs are counted likewise. A percentage is null where the mean size is within the margin. Agreement between methods doesn't show that they're right.", "quantities": [{"quantity": "heaped less flat, for the whole cluster (positive if flat is lower), in eV", "methods_and_checks": ["Slab DFT in our DFT code, on the lowest flat and heaped clusters that a search with learned potentials and DFT found. Each semilocal method relaxed those, and any hybrid's or VASP's values are single points. A positive binding is a gain. One that breaks or much stretches a bond of the slab counts as reacted, and is used only where no other was found, or where most clusters react. A cluster is heaped if an atom sits on top of others, or stands over 1.2 Å above one and clearly further from the slab, so an upright one counts. Any other is called flat, and can be tilted, puckered or even three-dimensional. Either may be a saddle. This method missed our own marks against measurements. In r²SCAN+rVV10, dimers' binding on metals had a median error of 47% (0.09 eV; always guessing the measured median gives 34%), too strong in 6 of 14, with the right sign in 10 of 11 changes over 0.1 eV. Lone atoms' binding, nearly all on metals, had a median error of 26% (0.53 eV; always guessing the measured median gives 15%), too strong in 21 of 26, with the right sign in 48 of 62 changes over 0.1 eV. Whether the flat cluster of six is the lower gave the observed wetting in 50 of 59 pairs, and wrongly said 'wets' in 9 and 'does not wet' in 0, while guessing that metals alone are wetted gets 50. No nitride, silica or passivated face was among these. The search can miss a form's lowest cluster, and the slab, its mesh or a sheet's cell can be too small. A search of twice the effort from another seed, on 25 random pairs whose surface mostly stays intact, ended over 0.1 eV lower for 8 of 129 structures and as much higher for 1 (by at most 1.2 eV, or 11% of that one's binding against free atoms). It found 6 forms that the first hadn't, and missed 3. With a denser mesh (and a metal one layer thicker) or a wider sheet, the binding per atom of 12 clusters of four against free atoms moved by at most 0.09 eV (2%). Heaped less flat moved by at most 0.11 eV (10% of its mean size), but for one case whose new search missed the lowest heap, by 2.0 eV."], "members": [{"member": "2 atoms", "r²SCAN+rVV10": 1.49, "RPBE": 0.93, "PBEsol": 1.44}, {"member": "3 atoms", "r²SCAN+rVV10": 1.38, "RPBE": 0.94, "PBEsol": 1.32}, {"member": "4 atoms", "r²SCAN+rVV10": 1.18, "RPBE": 0.83, "PBEsol": 1.1}, {"member": "5 atoms", "r²SCAN+rVV10": 0.99, "RPBE": 0.78, "PBEsol": 0.94}, {"member": "6 atoms", "r²SCAN+rVV10": 1.01, "RPBE": 0.8, "PBEsol": 0.95}], "agreement": {"margin": 0.05, "all methods": {"on_each_member's_sign": {"agree": 5, "disagree": 0}, "on_each_pair's_order": {"agree": 6, "disagree": 0, "too_close_to_tell": 4}}, "RPBE against r²SCAN+rVV10": {"on_each_member's_sign": {"agree": 5, "disagree": 0}, "on_each_pair's_order": {"agree": 6, "disagree": 0, "too_close_to_tell": 4}, "mean_difference": -0.354, "mean_absolute_difference_as_percent_of_the_mean_size": 29.3, "mean_absolute_difference_in_changes_between_members_as_percent_of_their_mean_size": 67.9}, "PBEsol against r²SCAN+rVV10": {"on_each_member's_sign": {"agree": 5, "disagree": 0}, "on_each_pair's_order": {"agree": 9, "disagree": 0, "too_close_to_tell": 1}, "mean_difference": -0.06, "mean_absolute_difference_as_percent_of_the_mean_size": 5.0, "mean_absolute_difference_in_changes_between_members_as_percent_of_their_mean_size": 5.1}}}, {"quantity": "binding of the last atom, against a lone adatom, in eV", "methods_and_checks": ["Slab DFT in our DFT code, on the lowest flat and heaped clusters that a search with learned potentials and DFT found. Each semilocal method relaxed those, and any hybrid's or VASP's values are single points. A positive binding is a gain. One that breaks or much stretches a bond of the slab counts as reacted, and is used only where no other was found, or where most clusters react. A cluster is heaped if an atom sits on top of others, or stands over 1.2 Å above one and clearly further from the slab, so an upright one counts. Any other is called flat, and can be tilted, puckered or even three-dimensional. Either may be a saddle. This method missed our own marks against measurements. In r²SCAN+rVV10, dimers' binding on metals had a median error of 47% (0.09 eV; always guessing the measured median gives 34%), too strong in 6 of 14, with the right sign in 10 of 11 changes over 0.1 eV. Lone atoms' binding, nearly all on metals, had a median error of 26% (0.53 eV; always guessing the measured median gives 15%), too strong in 21 of 26, with the right sign in 48 of 62 changes over 0.1 eV. Whether the flat cluster of six is the lower gave the observed wetting in 50 of 59 pairs, and wrongly said 'wets' in 9 and 'does not wet' in 0, while guessing that metals alone are wetted gets 50. No nitride, silica or passivated face was among these. The search can miss a form's lowest cluster, and the slab, its mesh or a sheet's cell can be too small. A search of twice the effort from another seed, on 25 random pairs whose surface mostly stays intact, ended over 0.1 eV lower for 8 of 129 structures and as much higher for 1 (by at most 1.2 eV, or 11% of that one's binding against free atoms). It found 6 forms that the first hadn't, and missed 3. With a denser mesh (and a metal one layer thicker) or a wider sheet, the binding per atom of 12 clusters of four against free atoms moved by at most 0.09 eV (2%). Heaped less flat moved by at most 0.11 eV (10% of its mean size), but for one case whose new search missed the lowest heap, by 2.0 eV."], "members": [{"member": "2 atoms", "r²SCAN+rVV10": 0.22, "RPBE": 0.09, "PBEsol": 0.2}, {"member": "3 atoms", "r²SCAN+rVV10": 0.29, "RPBE": 0.16, "PBEsol": 0.27}, {"member": "4 atoms", "r²SCAN+rVV10": 0.3, "RPBE": 0.16, "PBEsol": 0.28}, {"member": "5 atoms", "r²SCAN+rVV10": 0.4, "RPBE": 0.19, "PBEsol": 0.36}, {"member": "6 atoms", "r²SCAN+rVV10": 0.36, "RPBE": 0.21, "PBEsol": 0.33}], "agreement": {"margin": 0.05, "all methods": {"on_each_member's_sign": {"agree": 5, "disagree": 0}, "on_each_pair's_order": {"agree": 4, "disagree": 0, "too_close_to_tell": 6}}, "RPBE against r²SCAN+rVV10": {"on_each_member's_sign": {"agree": 5, "disagree": 0}, "on_each_pair's_order": {"agree": 4, "disagree": 0, "too_close_to_tell": 6}, "mean_difference": -0.152, "mean_absolute_difference_as_percent_of_the_mean_size": 48.4, "mean_absolute_difference_in_changes_between_members_as_percent_of_their_mean_size": 41.9}, "PBEsol against r²SCAN+rVV10": {"on_each_member's_sign": {"agree": 5, "disagree": 0}, "on_each_pair's_order": {"agree": 7, "disagree": 0, "too_close_to_tell": 3}, "mean_difference": -0.026, "mean_absolute_difference_as_percent_of_the_mean_size": 8.3, "mean_absolute_difference_in_changes_between_members_as_percent_of_their_mean_size": 11.6}}}, {"quantity": "energy per atom over the bulk metal, in eV", "methods_and_checks": ["Slab DFT in our DFT code, on the lowest flat and heaped clusters that a search with learned potentials and DFT found. Each semilocal method relaxed those, and any hybrid's or VASP's values are single points. A positive binding is a gain. One that breaks or much stretches a bond of the slab counts as reacted, and is used only where no other was found, or where most clusters react. A cluster is heaped if an atom sits on top of others, or stands over 1.2 Å above one and clearly further from the slab, so an upright one counts. Any other is called flat, and can be tilted, puckered or even three-dimensional. Either may be a saddle. This method missed our own marks against measurements. In r²SCAN+rVV10, dimers' binding on metals had a median error of 47% (0.09 eV; always guessing the measured median gives 34%), too strong in 6 of 14, with the right sign in 10 of 11 changes over 0.1 eV. Lone atoms' binding, nearly all on metals, had a median error of 26% (0.53 eV; always guessing the measured median gives 15%), too strong in 21 of 26, with the right sign in 48 of 62 changes over 0.1 eV. Whether the flat cluster of six is the lower gave the observed wetting in 50 of 59 pairs, and wrongly said 'wets' in 9 and 'does not wet' in 0, while guessing that metals alone are wetted gets 50. No nitride, silica or passivated face was among these. The search can miss a form's lowest cluster, and the slab, its mesh or a sheet's cell can be too small. A search of twice the effort from another seed, on 25 random pairs whose surface mostly stays intact, ended over 0.1 eV lower for 8 of 129 structures and as much higher for 1 (by at most 1.2 eV, or 11% of that one's binding against free atoms). It found 6 forms that the first hadn't, and missed 3. With a denser mesh (and a metal one layer thicker) or a wider sheet, the binding per atom of 12 clusters of four against free atoms moved by at most 0.09 eV (2%). Heaped less flat moved by at most 0.11 eV (10% of its mean size), but for one case whose new search missed the lowest heap, by 2.0 eV."], "members": [{"member": "2 atoms", "r²SCAN+rVV10": -0.33, "RPBE": -0.44, "PBEsol": -0.34}, {"member": "3 atoms", "r²SCAN+rVV10": -0.39, "RPBE": -0.48, "PBEsol": -0.4}, {"member": "4 atoms", "r²SCAN+rVV10": -0.43, "RPBE": -0.5, "PBEsol": -0.43}, {"member": "5 atoms", "r²SCAN+rVV10": -0.47, "RPBE": -0.51, "PBEsol": -0.46}, {"member": "6 atoms", "r²SCAN+rVV10": -0.49, "RPBE": -0.53, "PBEsol": -0.48}], "agreement": {"margin": 0.04, "all methods": {"on_each_member's_sign": {"agree": 5, "disagree": 0}, "on_each_pair's_order": {"agree": 4, "disagree": 0, "too_close_to_tell": 6}}, "RPBE against r²SCAN+rVV10": {"on_each_member's_sign": {"agree": 5, "disagree": 0}, "on_each_pair's_order": {"agree": 4, "disagree": 0, "too_close_to_tell": 6}, "mean_difference": -0.07, "mean_absolute_difference_as_percent_of_the_mean_size": 16.6, "mean_absolute_difference_in_changes_between_members_as_percent_of_their_mean_size": 47.5}, "PBEsol against r²SCAN+rVV10": {"on_each_member's_sign": {"agree": 5, "disagree": 0}, "on_each_pair's_order": {"agree": 7, "disagree": 0, "too_close_to_tell": 3}, "mean_difference": 0.0, "mean_absolute_difference_as_percent_of_the_mean_size": 1.9, "mean_absolute_difference_in_changes_between_members_as_percent_of_their_mean_size": 15.0}}}]}